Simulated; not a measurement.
{"formula": "FrHgF5", "space_group": "Imma", "property": "magnetic ground state among collinear orders", "method": {"name": "r²SCAN", "program": "dft", "known_error": "On oxides and halides that come out as metals without a U in our tests, it told rightly whether a magnet has a net moment or is an antiferromagnet in 25 of 44, and gave moments to 32 of 38 that have no magnetic order."}, "notes": ["The moments are spins alone, and a site's is that within a sphere whose radius is about 0.4 of its atom's shortest bond.", "A label such as F1 counts that element's sites, in the structure's order.", "The values with spin–orbit coupling rest on a further run, with no atom moved and the spins started along c. All the others leave it out.", "Nearly all the compounds of Fr from which the hull is built are copies of like elements' compounds, so a missing competing phase is likelier than usual.", "Without a U, r²SCAN can turn an insulating oxide or halide with moments into a metal.", "r²SCAN can give a metal moments that are too large, or that the real one lacks, and can choose the wrong order."], "caution": "Some of these results are doubtful; see the notes after them.", "structure": {"cell": {"a": 8.098, "b": 9.128, "c": 8.11}, "sites": [["Fr", "4e", 0, 0.25, 0.4541], ["Hg", "4a", 0, 0, 0], ["F", "4e", 0, 0.25, 0.082], ["F", "8f", 0.2403, 0, 0], ["F", "8h", 0, 0.0495, 0.767]], "relaxed_in": "r²SCAN", "starting_structure": "a guess, made by putting other elements into another crystal's structure, with its cell estimated from like compounds, by learned potentials and a fit to DFT's volumes"}, "values": {"magnetic_order": "ferromagnetic", "kind_of_order_is_decided_in_this_method": false, "net_moment_μB_per_formula_unit": 0.1, "magnetisation_T": 0.008, "site_moments_μB": {"F1": 0.06}, "spin_polarisation_at_fermi_level_percent": -16, "with_spin_orbit": {"net_spin_moment_μB_per_formula_unit": 0.07}, "without_it_on_the_same_k_points": {"net_spin_moment_μB_per_formula_unit": 0.16}, "list_of_orders": [{"order": "parallel spins", "energy_meV_per_magnetic_atom": 0}, {"order": "no moments", "energy_meV_per_magnetic_atom": 2.8}]}, "ground_state": {"method": "r²SCAN", "program": "dft", "energy_above_hull_meV_per_atom": 3}, "notes_on_the_results": {"notes": ["By their coarse meshes of k-points, the list's energies can be several meV off.", "The polarisation is averaged over about 0.1 eV, and is negative since it favours the minority spin.", "The crystal's relaxation moved far from the starting structure.", "The magnetic order is undecided, since the lowest states are too close to rank with confidence. The values are for one of them.", "This is the lowest state found from six collinear starts. The list's distances and energies, per magnetic atom, are from rougher runs with fewer k-points, on the structure relaxed from parallel spins. With the two compared states relaxed and with the full k-points, the best other state lies 1.1 meV per magnetic atom higher. The atoms that count as magnetic here are 1/5 of the F.", "It isn't a half-metal: the majority spin has a gap of 4.50 eV, but the Fermi level lies 0.29 eV below it.", "Spin–orbit coupling takes the ground state's density of states at the Fermi level from 0.42 to 0.31 per eV per atom."]}}